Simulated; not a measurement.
{"material": "One layer of MoS₂ on one polar layer of α-In₂Se₃, in both of its polarities", "series": ["One layer of a semiconductor on one of α-In₂Se₃: the semiconductor, and with it the polar layer's strain changes", "One layer of MoS₂ on one polar layer: the polar layer, and with it that layer's strain changes"], "method": "Plane-wave PAW DFT in VASP, with static nuclei and a dipole correction, for a free-standing stack. It's relaxed in r²SCAN+rVV10 at 380 eV and 6×6 k-points, and again in each of rev-vdW-DF2 and optB86b-vdW, on that method's own lattice. The cell has √7×√7 of the semiconductor, on its own lattice, over 2×2 of the polar layer, which is strained to fit it. Their lattices are 19° apart. HSE06-D3(BJ) gives single points on the r²SCAN+rVV10 structures, at 350 eV and 3×3 k-points. Levels are generalised Kohn–Sham ones, on the mesh and the lines of symmetry, or for HSE06 on its mesh and at the main method's edges and valleys. Spin–orbit coupling is left out unless it's named, and starts with spin were tried in r²SCAN+rVV10. Each layer's type of structure is assumed, and it may never have been made in that form. In each polarity, every registry in which the layers share a threefold axis was roughly relaxed in rev-vdW-DF2, with the semiconductor as it is and turned by 60°, and all methods take the lowest. No lower symmetry was tried. The FFT grids are set by hand, so that compared runs share them, and VASP warns wherever one is under its accurate size.", "definitions": "The binding energy is against the layers alone on the same lattice, per area of one interface, and a spacing is between the facing planes of atoms. The potential's step is the electrostatic potential in the vacuum above less that below, and so is positive where the dipole points up. An electron's vacuum level is that much higher below than above. The polarisation is the dipole per area, which is ε₀ times the step. The moved electrons are those that cross the middle of a gap as the layers are put together. A layer's edge is its highest filled or lowest empty state that lies mostly on its atoms, and is null if under 70% of that state does, if it may be a nearly free state, if the filled and empty bands cross, or if none was among the calculated bands.", "known_errors": ["These junctions weren't checked against measurements. The polar layer's strain moves its band edges, and a real junction would have a moiré in its place.", "These methods' gaps, HSE06's included, are usually under a free layer's quasiparticle gap, so they can close the gap, and move charge across it, where a real junction wouldn't."], "layers_from_the_bottom": [{"layer": "α-In₂Se₃", "structure": "of α-In₂Se₃'s type", "r²SCAN+rVV10": {"own_lattice_constant_A": 4.028, "strain_percent": 4.16, "size_of_its_own_step_V": 1.273}}, {"layer": "MoS₂", "structure": "trigonal prismatic (H)", "r²SCAN+rVV10": {"own_lattice_constant_A": 3.171, "strain_percent": 0.0, "size_of_its_own_step_V": 0.0}}], "polarities": {"its dipole towards the semiconductor, which lies on its fourfold side": {"rev-vdW-DF2's_rough_energy_in_each_registry_meV_per_A2": [0.0, 0.0, 0.01, 0.01, 0.02, 0.02], "binding_energy_meV_per_A2": {"r²SCAN+rVV10": 13.99}, "spacing_A": {"r²SCAN+rVV10": 3.38, "rev-vdW-DF2": 3.29, "optB86b-vdW": 3.3}, "potential's_step_V": {"r²SCAN+rVV10": 1.231, "rev-vdW-DF2": 1.047, "optB86b-vdW": 1.067, "HSE06-D3(BJ)": 1.302}, "electrons_moved_up_to_the_semiconductor_1e12_per_cm2": {"r²SCAN+rVV10": [0.96]}, "gap_eV": {"r²SCAN+rVV10": 1.081, "rev-vdW-DF2": 0.779, "rev-vdW-DF2 with spin–orbit coupling": 0.765, "optB86b-vdW": 0.801, "HSE06": 1.435}, "valence_and_conduction_edges_against_the_vacuum_above_eV": {"r²SCAN+rVV10": [-5.655, -4.574], "rev-vdW-DF2": [-5.57, -4.791], "rev-vdW-DF2 with spin–orbit coupling": [-5.551, -4.787], "optB86b-vdW": [-5.526, -4.724], "HSE06": [-5.834, -4.399]}, "their_places_in_the_common_cell's_folded_zone": {"r²SCAN+rVV10": ["0.82 of the way from Γ to M, with 100% and 0% on the layers from the bottom", "Γ, with 93% and 7% on the layers from the bottom"], "rev-vdW-DF2 with spin–orbit coupling": ["0.73 of the way from Γ to M, with 100% and 0% on the layers from the bottom", "Γ, with 89% and 11% on the layers from the bottom"], "HSE06": ["0.82 of the way from Γ to M, with 100% and 0% on the layers from the bottom", "Γ, with 95% and 5% on the layers from the bottom"]}, "alignment": {"r²SCAN+rVV10": "straddling, with the valence edge on the polar layer and the conduction edge on the polar layer", "rev-vdW-DF2": "straddling, with the valence edge on the polar layer and the conduction edge on the polar layer", "rev-vdW-DF2 with spin–orbit coupling": "straddling, with the valence edge on the polar layer and the conduction edge on the polar layer", "optB86b-vdW": "straddling, with the valence edge on the polar layer and the conduction edge on the polar layer", "HSE06": "straddling, with the valence edge on the polar layer and the conduction edge on the polar layer"}, "semiconductor's_valence_and_conduction_edges_over_the_polar_layer's_eV": {"r²SCAN+rVV10": [null, 0.191], "rev-vdW-DF2": [null, 0.382], "rev-vdW-DF2 with spin–orbit coupling": [null, 0.372], "optB86b-vdW": [null, 0.37], "HSE06": [null, 0.183]}, "semiconductor's_edges_against_the_vacuum_below_the_polar_layer_eV": {"r²SCAN+rVV10": [null, -5.614], "rev-vdW-DF2": [null, -5.459], "rev-vdW-DF2 with spin–orbit coupling": [null, -5.457], "optB86b-vdW": [null, -5.422], "HSE06": [null, -5.517]}}, "its dipole away from the semiconductor, which lies on its sixfold side": {"rev-vdW-DF2's_rough_energy_in_each_registry_meV_per_A2": [0.0, 0.0, 0.0, 0.01, 0.02, 0.02], "binding_energy_meV_per_A2": {"r²SCAN+rVV10": 14.93}, "spacing_A": {"r²SCAN+rVV10": 3.33, "rev-vdW-DF2": 3.21, "optB86b-vdW": 3.22}, "potential's_step_V": {"r²SCAN+rVV10": -1.185, "rev-vdW-DF2": -1.004, "optB86b-vdW": -1.01, "HSE06-D3(BJ)": -1.233}, "electrons_moved_up_to_the_semiconductor_1e12_per_cm2": {"r²SCAN+rVV10": [-1.89]}, "gap_eV": {"r²SCAN+rVV10": 0.45, "rev-vdW-DF2": 0.402, "optB86b-vdW": 0.412, "HSE06": 0.73}, "valence_and_conduction_edges_against_the_vacuum_above_eV": {"r²SCAN+rVV10": [-6.152, -5.702], "rev-vdW-DF2": [-6.161, -5.759], "optB86b-vdW": [-6.117, -5.705], "HSE06": [-6.384, -5.654]}, "their_places_in_the_common_cell's_folded_zone": {"r²SCAN+rVV10": ["0.31 of the way from Γ to K, with 12% and 88% on the layers from the bottom", "Γ, with 82% and 18% on the layers from the bottom"], "rev-vdW-DF2 with spin–orbit coupling": ["K, with 0% and 100% on the layers from the bottom", "Γ, with 80% and 20% on the layers from the bottom"], "HSE06": ["K, with 0% and 100% on the layers from the bottom", "Γ, with 92% and 8% on the layers from the bottom"]}, "alignment": {"r²SCAN+rVV10": "staggered, with the valence edge on the semiconductor and the conduction edge on the polar layer", "rev-vdW-DF2": "staggered, with the valence edge on the semiconductor and the conduction edge on the polar layer", "rev-vdW-DF2 with spin–orbit coupling": "staggered, with the valence edge on the semiconductor and the conduction edge on the polar layer", "optB86b-vdW": "staggered, with the valence edge on the semiconductor and the conduction edge on the polar layer", "HSE06": "staggered, with the valence edge on the semiconductor and the conduction edge on the polar layer"}, "semiconductor's_valence_and_conduction_edges_over_the_polar_layer's_eV": {"r²SCAN+rVV10": [null, 1.317], "rev-vdW-DF2": [null, 1.349], "rev-vdW-DF2 with spin–orbit coupling": [null, 1.335], "optB86b-vdW": [null, 1.352], "HSE06": [null, 1.436]}, "semiconductor's_edges_against_the_vacuum_below_the_polar_layer_eV": {"r²SCAN+rVV10": [-4.967, -3.2], "rev-vdW-DF2": [-5.156, -3.405], "rev-vdW-DF2 with spin–orbit coupling": [-5.09, -3.415], "optB86b-vdW": [-5.107, -3.343], "HSE06": [-5.151, -2.984]}}}, "changes_as_the_dipole_turns_towards_the_semiconductor": {"energy_meV_per_A2": {"r²SCAN+rVV10": 0.93, "rev-vdW-DF2": 1.26, "optB86b-vdW": 1.15, "HSE06-D3(BJ)": 1.33}, "methods_agree_on_the_lower_polarity": "yes", "potential's_step_V": {"r²SCAN+rVV10": 2.416, "rev-vdW-DF2": 2.052, "optB86b-vdW": 2.078, "HSE06-D3(BJ)": 2.535}, "mean_electrostatic_potential_at_the_semiconductor's_atoms_over_the_polar_layer's_V": {"r²SCAN+rVV10": 1.158, "rev-vdW-DF2": 0.97, "rev-vdW-DF2 with spin–orbit coupling": 0.967, "optB86b-vdW": 0.984, "HSE06": 1.235}, "semiconductor's_conduction_edge_over_the_polar_layer's_eV": {"r²SCAN+rVV10": -1.126, "rev-vdW-DF2": -0.968, "rev-vdW-DF2 with spin–orbit coupling": -0.963, "optB86b-vdW": -0.981, "HSE06": -1.253, "methods_agree_on_the_sign": "yes"}}, "r²SCAN+rVV10_structure_with_the_dipole_towards_the_semiconductor": {"cell_A": [[7.2661, -4.1951, 0.0], [7.2661, 4.1951, 0.0], [0.0, 0.0, 27.0]], "fractional_positions": {"Se": "0.1662 0.1666 0.2580; 0.8335 0.8327 0.3647; 0.6667 0.6667 0.5011; 0.1666 0.6672 0.2580; 0.8327 0.3338 0.3647; 0.6652 0.1657 0.5000; 0.6672 0.1662 0.2580; 0.3338 0.8335 0.3647; 0.1691 0.6652 0.5000; 0.6667 0.6667 0.2579; 0.3333 0.3333 0.3639; 0.1657 0.1691 0.5000", "In": "0.0000 0.0000 0.3042; 0.8342 0.8318 0.4579; 0.0000 0.5001 0.3039; 0.8318 0.3340 0.4579; 0.5000 0.0000 0.3039; 0.3340 0.8342 0.4579; 0.5001 0.5000 0.3039; 0.3333 0.3333 0.4571", "S": "0.1904 0.0464 0.6271; 0.1912 0.0476 0.7423; 0.3333 0.3333 0.6263; 0.3333 0.3333 0.7419; 0.4759 0.6189 0.6265; 0.4760 0.6190 0.7421; 0.6189 0.9052 0.6265; 0.6190 0.9050 0.7421; 0.7632 0.1904 0.6271; 0.7612 0.1912 0.7423; 0.9052 0.4759 0.6265; 0.9050 0.4760 0.7421; 0.0464 0.7632 0.6271; 0.0476 0.7612 0.7423", "Mo": "0.0000 0.0000 0.6850; 0.1431 0.2854 0.6843; 0.2854 0.5715 0.6843; 0.4288 0.8569 0.6844; 0.5715 0.1431 0.6843; 0.7144 0.4288 0.6844; 0.8569 0.7144 0.6844"}}, "run_times": ["r²SCAN+rVV10 relaxation in VASP, 5 runs (3 to 5 atoms): 91 to 278 s each on 8 vCPUs (AMD EPYC, Intel Xeon).", "rev-vdW-DF2 relaxation in VASP, 3 runs (3 to 5 atoms): 71 to 220 s each on 8 vCPUs (AMD EPYC).", "rev-vdW-DF2 relaxation in VASP, 18 runs (41 atoms): 470 to 2,411 s each on 32 vCPUs (AMD EPYC, Intel Xeon).", "r²SCAN+rVV10 relaxation in VASP, 2 runs (41 atoms): 1,828 to 1,958 s each on 32 vCPUs (AMD EPYC, Intel Xeon).", "r²SCAN+rVV10 single point and bands in VASP, 2 runs (41 atoms): 1,590 to 2,825 s each on 32 vCPUs (AMD EPYC).", "r²SCAN+rVV10 single points in VASP (21 atoms): 711 s on 32 vCPUs (AMD EPYC).", "rev-vdW-DF2 single point and bands in VASP, 2 runs (41 atoms): 1,705 to 2,208 s each on 32 vCPUs (AMD EPYC).", "rev-vdW-DF2 single point and bands with spin–orbit coupling in VASP, 2 runs (41 atoms): 9,127 to 18,501 s each on 32 vCPUs (AMD EPYC).", "rev-vdW-DF2 single points in VASP (21 atoms): 314 s on 32 vCPUs (AMD EPYC).", "optB86b-vdW relaxation in VASP, 3 runs (3 to 5 atoms): 59 to 238 s each on 8 vCPUs (AMD EPYC).", "optB86b-vdW relaxation in VASP, 2 runs (41 atoms): 1,467 to 1,765 s each on 32 vCPUs (AMD EPYC).", "optB86b-vdW single point and bands in VASP, 2 runs (41 atoms): 1,324 to 2,110 s each on 32 vCPUs (AMD EPYC).", "optB86b-vdW single points in VASP (21 atoms): 417 s on 32 vCPUs (AMD EPYC).", "r²SCAN+rVV10 single points with spin in VASP, 2 runs (41 atoms): 3,379 to 3,398 s each on 32 vCPUs (AMD EPYC).", "r²SCAN+rVV10 single points of the layers, together and alone, in VASP, 2 runs (41 atoms): 838 to 1,018 s each on 32 vCPUs (Intel Xeon).", "HSE06-D3(BJ) single point in VASP, 2 runs (41 atoms): 9,683 to 14,659 s each on 32 vCPUs (AMD EPYC, Intel Xeon)."]}